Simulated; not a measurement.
{"formula": "CsRh2F7", "space_group": "C2/c", "property": "orbital make-up of the electronic states", "method": {"name": "r²SCAN, with Löwdin's projections of the states", "program": "our DFT code", "known_error": "In our tests on 61 crystals, our DFT code and VASP agreed within 0.05 eV on a centre and 1 point on a share nine times in ten, but another choice of orbitals often changes a share by 10 to 60% of itself, and typically moves a centre by 0.1 eV, or by 0.3 for an early metal's d and 0.7 for a metal's p."}, "notes": ["Our DFT code projects the states on free atoms' orbitals, made orthogonal by Löwdin's method, and our own script averages over energy, so counts and shares are approximate.", "A shell's centre is the mean energy of the middle 80% of its filled states, over all its element's atoms, and its marks are the means around their 10% and 90% points. Its count includes its share of the bonds, so a formally empty shell has one too.", "What a shell has below the lowest energy that is counted, as in the 2s bands of N, O and F, is left out, so its count can be short.", "Energies are from the valence-band top, and states are counted down to −12 eV, or −17 for Cs 5p. A shell may have gaps between its marks, so its centre is a mean and needn't be a level. Weight in a distant band can pull a mark far out, and the centre too.", "The shares of the highest filled and the lowest empty state are means over any states that are degenerate with them. Those within 0.3 eV can differ, since a flatter band nearby can outweigh that state.", "The rest of the states lies in shells that aren't named, such as most elements' outer s, or in no orbital, as between the atoms. Most metals' empty p shells aren't projected on, so their neighbours' counts and shares take in part of that weight.", "The empty d shell of Cs isn't projected on, so the other atoms' shares take in part of that weight.", "These states are calculated without spin–orbit coupling, which would split Cs 5p.", "The remaining notes are on the crystal's structure and ground state.", "In our tests on compounds of Rh, Ir, Pd, Pt or Au with oxygen or a halogen, the gap in r²SCAN was typically 30 to 50% narrower than HSE06's, which may itself be too wide."], "structure": {"cell": {"a": 11.643, "b": 10.316, "c": 5.504, "beta": 116.75}, "sites": [["Cs", "4e", 0, 0.1753, 0.25], ["Rh", "8f", 0.1826, 0.3819, 0.8886], ["F", "4e", 0, 0.694, 0.25], ["F", "8f", 0.1217, 0.4658, 0.5227], ["F", "8f", 0.1475, 0.0522, 0.9831], ["F", "8f", 0.2494, 0.2251, 0.7695]], "relaxed_in": "r²SCAN", "starting_structure": "a guess, made by putting other elements into another crystal's structure, and relaxing or resizing it with learned potentials"}, "values": {"filled_shells": {"Cs 5p": {"electrons_per_atom": 5.9, "centre_eV": -5.61, "lower_mark_eV": -6.6, "upper_mark_eV": -3.8}, "Rh 4d": {"electrons_per_atom": 7.1, "centre_eV": -2.11, "lower_mark_eV": -6.5, "upper_mark_eV": -0.2}, "F 2p": {"electrons_per_atom": 5.6, "centre_eV": -4.54, "lower_mark_eV": -6.7, "upper_mark_eV": -2.0}}, "shares_within_0.3_eV_of_the_valence_band_top_percent": {"Rh 4d": 68, "F 2p": 31, "the rest": 2}, "shares_within_0.3_eV_of_the_conduction_band_bottom_percent": {"Rh 4d": 73, "F 2p": 21, "the rest": 6}, "shares_of_the_highest_filled_state_percent": {"Rh 4d": 67, "F 2p": 31, "the rest": 2}, "shares_of_the_lowest_empty_state_percent": {"Rh 4d": 74, "F 2p": 19, "the rest": 6}}, "ground_state": {"method": "r²SCAN", "program": "our DFT code", "energy_above_hull_meV_per_atom": 12, "magnetic_order": "none"}, "notes_on_the_results": {"notes": ["Cs 5p nowhere holds most of the states, so it has no band of its own."]}, "run_times": {"this_property": ["Our DFT code, r²SCAN single point with density of states (20 atoms, 80 k-points, 704-point k-mesh for the density of states): 85 s on 16 vCPUs (Intel Xeon)."]}}